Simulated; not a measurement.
{"material": "Pm-3n Mo₃Ga(110) on Pbam PbZrO₃(100)", "family": "metals on semiconductors and insulators", "design": {"substrate": "PbZrO3", "film": "Mo3Ga", "fit": 1}, "method": "One abrupt interface between two stoichiometric slabs in vacuum, at 0 K, with the film strained to the substrate. Indices are on the axes of each space group's standard setting. Each crystal was relaxed beforehand in r²SCAN+rVV10 in VASP. The learned potential PET-MAD ranked its faces and endings, and with D3 chose the arrangement, and but for magnetic metals and some other magnets set the film's thinning and inner displacements and each slab's far face, which DFT holds as they are. r²SCAN+rVV10 in our DFT code (PAW, 480 eV, dipole correction) relaxed up to 6 Å on each side of the interface, and the same atoms of each slab alone, for up to three pairs of endings. The values are those of the pair with the highest work of separation less the cost of its two cuts, which is the potential's less what the bare slabs gain in DFT. Band edges are those of the unstrained bulk crystals in HSE06, plus any spin–orbit shift from r²SCAN in VASP, lined up by the atoms' potentials in each slab's middle, and followed to the interface along any field there.", "check_against_measurements": {"summary": "The barriers were compared with published measurements on 249 pairs, whatever face was measured and with a pair's two barriers related by its measured gap, and were 0.45 eV off for electrons and 0.53 for holes (root mean square), with the largest misses on wide gaps. Their differences between two substrates under one metal beat predicting none, though for electrons only narrowly without the gaps of over 5 eV, but those between two metals on one substrate didn't: they were 0.44 eV off against 0.38, though 70% of those measured at 0.2 eV or more had the right sign. The works were compared with those of 62 pairs, mostly from liquid drops on ceramics or glass and then raised by 28% (the median by which the solid metals' calculated surface energies exceed their liquids' measured surface tensions), and were 0.76 J/m² too high on average, most of all on nitrides, SiC and diamond, and their differences were worse than predicting none (1.04 against 0.54 J/m²). The dipole is unchecked. Where two metals' barriers were calculated to differ by 0.65 eV or more, the measured difference was typically a third of that, so a ranking of metals is the calculation's, and may not hold in real contacts. The 25 electron barriers that were calculated at 0.6 eV or less, with 1.5 eV or more for holes, were 0.5 eV too low on average. About a fifth of the library was added after this comparison: most of its magnets, ordered alloys and semimetals, every crystal of over 24 atoms, and those with Pr, Nd or a noble gas. Eleven electron barriers with those metals, seven of them Cr's, were then 0.77 eV off, or 0.43 without Cr on BN, which was 2.2 eV too low. Three more were stopped unfinished.", "properties": {"electron barrier": {"bar": "missed, with an error in a change of substrate of 0.63 eV, against a bar of 0.40 and 1.31 for predicting no change", "least_change_taken_as_resolved": "0.65 eV"}, "hole barrier": {"bar": "missed, with an error in a change of substrate of 0.80 eV, against a bar of 0.40 and 1.71 for predicting no change", "least_change_taken_as_resolved": "0.8 eV"}}, "failed": {"a barrier's change between two metals on one substrate": "an error of 0.44 eV, against a bar of 0.40 and 0.38 for predicting no change", "work of separation": "an error in a change of 1.04 J/m², against a bar of 0.45 and 0.54 for predicting no change"}}, "known_limit": "Against measurements of liquid metals on crystals with a gap, this method's works of separation did worse than predicting no change. They are those of ideal, clean faces, and can be many times the measured ones, above all on diamond, SiC and nitrides.", "warnings": ["Only those faces of PbZrO₃ that have small cells were tried, so it may have one of lower energy.", "Nothing tests how far the two crystals would react in time, or whether this interface could be grown. Other faces, endings or oxygen contents can give very different values."], "caution": "Some of these results are doubtful; see the notes after them.", "substrate": {"formula": "PbZrO3", "space_group": "Pbam", "lattice_lengths_A": [5.88, 11.804, 8.193], "face": "(100)", "cells_in_the_ending": 1, "outer_planes_before_relaxing": "O₂, Pb₂Zr₂ at 0.4 Å, O₆ at 1.7 Å, O₂ at 1.9 Å (the cut goes through a plane of Pb₃Zr₄O₃, and leaves it partly filled, with Pb₂Zr₂O)", "on_the_relaxed_bare_face": "each element's outermost atom lies at a depth of 0.0 Å for O, 0.6 Å for Zr and 0.8 Å for Pb", "hse06_gap_eV": 3.53, "r2scan_rvv10_gap_without_spin_orbit_coupling_eV": 3.12, "spin_orbit_coupling_included": true, "bare_ionisation_energy_eV": 5.24, "bare_electron_affinity_eV": 1.71}, "film": {"formula": "Mo3Ga", "space_group": "Pm-3n", "lattice_lengths_A": [4.935, 4.935, 4.935], "face": "(110)", "cells_in_the_ending": 1, "outer_planes_before_relaxing": "Mo₂, Mo₂ at 0.9 Å, Mo₂ at 1.7 Å, Ga₂ at 2.6 Å", "on_the_relaxed_bare_face": "each element's outermost atom lies at a depth of 0.0 Å for Mo and 2.6 Å for Ga", "note": "The lattice lengths are the unstrained crystal's, and the bare levels the strained film's.", "bare_work_function_eV": 4.03}, "fit": "3 cells of Mo₃Ga(110) on 1 of PbZrO₃(100), with [1-11] along [001], in 96.7 Å² and 236 atoms; the film is strained by −2.4% and −4.2% in the plane and +2.8% along its normal", "values": {"electron_barrier_eV": 1.35, "hole_barrier_eV": 2.18, "work_of_separation_J_per_m2": 2.19, "shortest_distance_across_A": 1.95, "interface_dipole_eV": 0.97}, "standard_errors": {"electron_barrier_eV": 0.01, "hole_barrier_eV": 0.01, "interface_dipole_eV": 0.13}, "definitions": {"electron_barrier_eV": "The substrate's conduction edge less the Fermi level.", "hole_barrier_eV": "The Fermi level less the substrate's valence edge.", "work_of_separation_J_per_m2": "The energy to part the interface into two relaxed slabs, with the film still strained.", "shortest_distance_across_A": "The shortest distance between an atom of the substrate and one of the film.", "interface_dipole_eV": "How far joining raises the film's levels against the substrate's, from where a common vacuum level puts them.", "standard_errors": "Rough allowances for tied endings, a field in a slab, charge in r²SCAN's bands or a semimetal's gap on the k-mesh. They aren't statistical, and leave out the method's own error."}, "search": ["the learned potential PET-MAD, with D3's dispersion, relaxed 64 placings of 6 pairs of endings, and has a work of separation of 2.26 J/m² for this one", "PbZrO₃ ends, before relaxing and in one cell of its face, in O₂, Pb₂Zr₂ at 0.4 Å, O₆ at 1.7 Å, O₂ at 1.9 Å (the cut goes through a plane of Pb₃Zr₄O₃, and leaves it partly filled, with Pb₂Zr₂O)", "Mo₃Ga ends, before relaxing and in one cell of its face, in Mo₂, Mo₂ at 0.9 Å, Mo₂ at 1.7 Å, Ga₂ at 2.6 Å"], "other_endings": ["in the same DFT with PbZrO₃ ending in PbO₂, PbZr₂ at 0.4 Å, O₆ at 1.7 Å, O₂ at 1.9 Å (the cut goes through a plane of Pb₂Zr₄O₂, and leaves it partly filled, with PbZr₂O₂), which ranks 0.00 J/m² behind: electron barrier 1.32 eV, hole barrier 2.21 eV, dipole +0.70 eV and work of separation 2.18 J/m², with a bare ionisation energy of 5.54 eV for PbZrO₃ and Mo–O nearest across (its joined cell's furthest atom, of O, moved 1.68 Å; less sure, for a rearranged joined cell and the start of a reaction or of mixing)", "in the same DFT with PbZrO₃ ending in PbO₂, PbZr₂ at 0.4 Å, O₆ at 1.7 Å, O₂ at 1.9 Å (the cut goes through a plane of Pb₂Zr₄O₂, and leaves it partly filled, with PbZr₂O₂) and Mo₃Ga ending in Ga, Mo₂ at 0.9 Å, Mo₂ at 1.7 Å, Mo₂ at 2.6 Å (the cut goes through a plane of Ga₂, and leaves it partly filled, with Ga), which ranks 1.18 J/m² behind: electron barrier 1.94 eV, hole barrier 1.59 eV, dipole +0.72 eV and work of separation 0.96 J/m², with a bare ionisation energy of 5.54 eV for PbZrO₃, a bare work function of 4.66 eV for Mo₃Ga and Mo–O nearest across (its joined cell's furthest atom, of Pb, moved 2.04 Å; less sure, for a rearranged joined cell and the start of a reaction or of mixing)", "another pair of endings ties with the first, in this ranking or in the potential's alone, so its values could have come first"], "bonding": "shortest distance across 1.95 Å (Mo–O, the film's atom first); contacts within 1.17 times their covalent radii and 0.7 Å of both atoms' shortest: Mo–O 9.3 per nm² at 1.95–2.27 Å, Mo–Pb 9.3 per nm² at 2.72–3.33 Å, Mo–Zr 5.2 per nm² at 2.83–3.47 Å", "structure": {"cell_A": [[8.193, 0.0, 0.0], [0.0, 11.804, 0.0], [0.0, 0.0, 50.4]], "symbols": "O O Zr Zr Pb Pb O O O O O O O O O Pb Pb O Zr Zr Zr Zr O Pb Pb O O O O O O O O O O Pb Pb O Zr Zr Zr Zr O Pb Pb O O O O O O O O O O Pb Pb O Zr Zr Zr Zr O Pb Pb O O O O O O O O O O Pb Pb O Zr Zr Zr Zr O Pb Pb O O O O O O O O O O Pb Pb O Zr Zr Zr Zr O Pb Pb O O O O O O O O O O Pb Pb O Zr Zr Zr Zr O Pb Pb O O O O O O O O O Pb Pb Zr Zr O O Ga Ga Mo Mo Mo Mo Mo Mo Ga Ga Mo Mo Mo Mo Mo Mo Ga Ga Mo Mo Mo Mo Mo Mo Ga Ga Mo Mo Mo Mo Mo Mo Ga Ga Mo Mo Mo Mo Mo Mo Ga Ga Mo Mo Mo Mo Mo Mo Ga Ga Mo Mo Mo Mo Mo Mo Ga Ga Mo Mo Mo Mo Mo Mo Ga Ga Mo Mo Mo Mo Mo Mo Ga Ga Mo Mo Mo Mo Mo Mo Ga Ga Mo Mo Mo Mo Mo Mo Ga Ga Mo Mo Mo Mo Mo Mo", "substrate_atoms": 140, "positions_from_the_learned_potential_A": [[0.01, 1.43, 7.45], [4.1, 1.38, 7.52], [2.07, 1.3, 8.07], [6.13, 1.26, 8.06], [8.16, 4.05, 8.21], [4.18, 4.57, 8.27], [1.9, 2.95, 9.08], [6.3, 2.93, 9.03], [5.84, 5.67, 9.23], [2.52, 5.72, 9.25], [6.1, 11.78, 9.43], [2.06, 11.71, 9.34], [6.6, 8.8, 9.54], [1.73, 8.58, 9.76], [0.02, 4.57, 10.43], [3.66, 7.38, 10.4], [8.13, 7.49, 8.92], [4.12, 3.99, 10.65], [6.16, 10.19, 10.82], [1.99, 10.26, 10.84], [6.13, 4.52, 10.9], [2.07, 4.44, 10.88], [4.07, 9.98, 10.99], [8.17, 1.46, 11.15], [4.15, 1.39, 11.19], [8.19, 10.74, 11.26], [6.38, 2.8, 12.1], [1.81, 2.85, 12.15], [2.43, 0.03, 12.31], [5.75, 0.02, 12.32], [2.3, 5.98, 12.19], [5.98, 5.85, 12.36], [1.86, 9.05, 12.6], [6.35, 9.03, 12.56], [0.0, 1.11, 13.49], [4.1, 10.35, 13.5], [0.0, 10.28, 13.54], [4.1, 1.86, 13.63], [2.05, 7.37, 13.73], [6.14, 7.37, 13.73], [2.05, 1.47, 13.83], [6.14, 1.47, 13.83], [4.1, 7.76, 13.94], [0.0, 4.38, 14.02], [4.1, 4.45, 14.07], [0.0, 7.01, 14.08], [1.79, 3.09, 15.07], [6.41, 3.09, 15.07], [5.75, 5.9, 15.25], [2.44, 5.9, 15.25], [5.96, 0.0, 15.25], [2.23, 0.0, 15.25], [6.41, 8.72, 15.44], [1.79, 8.72, 15.44], [0.0, 4.79, 16.43], [4.1, 7.35, 16.44], [0.0, 7.42, 16.49], [4.1, 4.04, 16.57], [6.14, 10.34, 16.67], [2.05, 10.34, 16.67], [6.14, 4.43, 16.77], [2.05, 4.43, 16.77], [4.1, 9.95, 16.88], [0.0, 1.52, 16.96], [4.1, 1.45, 17.01], [0.0, 10.69, 17.02], [6.41, 2.82, 18.01], [1.79, 2.82, 18.01], [2.44, 0.0, 18.19], [5.75, 0.0, 18.19], [2.23, 5.9, 18.19], [5.96, 5.9, 18.19], [1.79, 8.99, 18.38], [6.41, 8.99, 18.38], [0.0, 1.11, 19.37], [4.1, 10.35, 19.38], [0.0, 10.28, 19.43], [4.1, 1.86, 19.51], [2.05, 7.37, 19.61], [6.14, 7.37, 19.61], [2.05, 1.47, 19.71], [6.14, 1.47, 19.71], [4.1, 7.76, 19.82], [0.0, 4.38, 19.9], [4.1, 4.45, 19.95], [0.0, 7.01, 19.96], [1.79, 3.09, 20.95], [6.41, 3.09, 20.95], [5.75, 5.9, 21.13], [2.44, 5.9, 21.13], [5.96, 0.0, 21.13], [2.23, 0.0, 21.13], [6.41, 8.72, 21.32], [1.79, 8.72, 21.32], [0.0, 4.79, 22.31], [4.1, 7.35, 22.32], [0.0, 7.42, 22.37], [4.1, 4.04, 22.45], [6.14, 10.34, 22.55], [2.05, 10.34, 22.55], [6.14, 4.43, 22.65], [2.05, 4.43, 22.65], [4.1, 9.95, 22.76], [0.01, 1.52, 22.84], [4.23, 1.5, 22.81], [8.18, 10.59, 22.89], [6.36, 2.71, 23.72], [1.74, 2.85, 23.97], [2.33, 11.76, 24.2], [5.76, 0.02, 23.96], [2.21, 5.96, 23.96], [6.0, 5.79, 24.24], [1.83, 8.94, 24.16], [6.24, 8.94, 24.38], [0.02, 1.15, 25.34], [4.22, 10.08, 25.18], [0.07, 9.97, 25.27], [4.07, 1.99, 25.2], [2.06, 7.28, 25.43], [6.11, 7.23, 25.62], [2.09, 1.45, 25.45], [6.18, 1.55, 25.48], [4.11, 7.62, 25.57], [0.01, 3.24, 27.94], [4.31, 4.24, 26.24], [8.17, 7.43, 25.67], [3.08, 3.21, 28.14], [6.15, 3.05, 26.78], [5.77, 5.86, 27.53], [2.23, 6.01, 27.06], [5.67, 11.8, 26.69], [2.52, 0.72, 27.45], [6.21, 8.71, 27.56], [2.1, 9.11, 26.88], [3.39, 7.17, 28.44], [0.04, 6.9, 28.29], [6.32, 10.7, 28.09], [2.4, 10.61, 28.08], [4.37, 10.17, 28.68], [0.24, 10.84, 28.26], [3.63, 6.96, 42.95], [7.72, 6.95, 42.95], [1.65, 5.42, 42.12], [6.96, 4.55, 42.12], [5.67, 6.95, 41.16], [7.04, 8.92, 41.17], [0.25, 6.43, 40.37], [0.17, 3.54, 40.37], [6.36, 4.98, 39.44], [4.99, 8.92, 39.44], [7.04, 7.44, 38.56], [4.31, 6.46, 38.56], [0.21, 4.98, 37.67], [1.58, 6.95, 37.68], [5.67, 8.43, 36.78], [5.68, 5.47, 36.78], [3.63, 6.95, 35.88], [7.72, 6.95, 35.88], [1.57, 5.48, 34.99], [7.05, 4.48, 34.98], [5.68, 6.94, 34.1], [7.02, 8.92, 34.14], [0.19, 6.45, 33.23], [0.22, 3.5, 33.21], [6.35, 5.01, 32.32], [5.01, 8.89, 32.34], [7.01, 7.46, 31.33], [4.35, 6.4, 31.3], [0.2, 4.97, 30.61], [1.56, 6.94, 30.82], [5.47, 8.45, 29.6], [5.88, 5.47, 29.45], [6.36, 10.89, 42.95], [2.26, 10.88, 42.95], [4.38, 9.35, 42.12], [1.5, 8.49, 42.12], [0.21, 10.89, 41.16], [1.58, 1.05, 41.17], [2.99, 10.37, 40.37], [2.9, 7.47, 40.37], [0.9, 8.92, 39.44], [7.72, 1.05, 39.44], [1.58, 11.38, 38.56], [7.04, 10.4, 38.56], [2.94, 8.92, 37.67], [4.31, 10.88, 37.68], [0.21, 0.56, 36.78], [0.21, 9.41, 36.78], [6.36, 10.88, 35.88], [2.26, 10.89, 35.88], [4.3, 9.41, 34.99], [1.59, 8.42, 35.0], [0.2, 10.9, 34.11], [1.59, 1.05, 34.1], [2.95, 10.42, 33.22], [2.96, 7.41, 33.23], [0.84, 8.95, 32.44], [7.74, 1.06, 32.36], [1.59, 11.41, 31.36], [7.03, 10.4, 31.36], [2.88, 8.9, 30.79], [4.29, 10.92, 30.61], [0.02, 0.54, 29.76], [0.41, 9.38, 29.83], [0.9, 3.02, 42.95], [4.99, 3.01, 42.95], [7.11, 1.48, 42.12], [4.23, 0.62, 42.12], [2.94, 3.02, 41.16], [4.31, 4.98, 41.17], [5.72, 2.5, 40.37], [5.63, 11.41, 40.37], [3.63, 1.05, 39.44], [2.26, 4.99, 39.44], [4.31, 3.51, 38.56], [1.58, 2.53, 38.56], [5.67, 1.05, 37.67], [7.04, 3.01, 37.68], [2.94, 4.5, 36.78], [2.94, 1.54, 36.78], [0.89, 3.02, 35.88], [4.99, 3.02, 35.88], [7.03, 1.55, 34.98], [4.31, 0.56, 34.98], [2.94, 3.01, 34.09], [4.31, 4.98, 34.11], [5.66, 2.54, 33.22], [5.66, 11.39, 33.21], [3.6, 1.1, 32.29], [2.28, 4.93, 32.34], [4.32, 3.57, 31.31], [1.61, 2.48, 31.21], [5.65, 1.08, 30.62], [7.01, 3.02, 30.67], [2.76, 4.42, 29.63], [3.14, 1.66, 29.41]], "relaxed_positions_A": [[0.01, 1.43, 7.45], [4.1, 1.38, 7.52], [2.07, 1.3, 8.07], [6.13, 1.26, 8.06], [8.16, 4.05, 8.21], [4.18, 4.57, 8.27], [1.9, 2.95, 9.08], [6.3, 2.93, 9.03], [5.84, 5.67, 9.23], [2.52, 5.72, 9.25], [6.1, 11.78, 9.43], [2.06, 11.71, 9.34], [6.6, 8.8, 9.54], [1.73, 8.58, 9.76], [0.02, 4.57, 10.43], [3.66, 7.38, 10.4], [8.13, 7.49, 8.92], [4.12, 3.99, 10.65], [6.16, 10.19, 10.82], [1.99, 10.26, 10.84], [6.13, 4.52, 10.9], [2.07, 4.44, 10.88], [4.07, 9.98, 10.99], [8.17, 1.46, 11.15], [4.15, 1.39, 11.19], [8.19, 10.74, 11.26], [6.38, 2.8, 12.1], [1.81, 2.85, 12.15], [2.43, 0.03, 12.31], [5.75, 0.02, 12.32], [2.3, 5.98, 12.19], [5.98, 5.85, 12.36], [1.86, 9.05, 12.6], [6.35, 9.03, 12.56], [0.0, 1.11, 13.49], [4.1, 10.35, 13.5], [0.0, 10.28, 13.54], [4.1, 1.86, 13.63], [2.05, 7.37, 13.73], [6.14, 7.37, 13.73], [2.05, 1.47, 13.83], [6.14, 1.47, 13.83], [4.1, 7.76, 13.94], [0.0, 4.38, 14.02], [4.1, 4.45, 14.07], [0.0, 7.01, 14.08], [1.79, 3.09, 15.07], [6.41, 3.09, 15.07], [5.75, 5.9, 15.25], [2.44, 5.9, 15.25], [5.96, 0.0, 15.25], [2.23, 0.0, 15.25], [6.41, 8.72, 15.44], [1.79, 8.72, 15.44], [0.0, 4.79, 16.43], [4.1, 7.35, 16.44], [0.0, 7.42, 16.49], [4.1, 4.04, 16.57], [6.14, 10.34, 16.67], [2.05, 10.34, 16.67], [6.14, 4.43, 16.77], [2.05, 4.43, 16.77], [4.1, 9.95, 16.88], [0.0, 1.52, 16.96], [4.1, 1.45, 17.01], [0.0, 10.69, 17.02], [6.41, 2.82, 18.01], [1.79, 2.82, 18.01], [2.44, 0.0, 18.19], [5.75, 0.0, 18.19], [2.23, 5.9, 18.19], [5.96, 5.9, 18.19], [1.79, 8.99, 18.38], [6.41, 8.99, 18.38], [0.0, 1.11, 19.37], [4.1, 10.35, 19.38], [0.0, 10.28, 19.43], [4.1, 1.86, 19.51], [2.05, 7.37, 19.61], [6.14, 7.37, 19.61], [2.05, 1.47, 19.71], [6.14, 1.47, 19.71], [4.1, 7.76, 19.82], [0.0, 4.38, 19.9], [4.1, 4.45, 19.95], [0.0, 7.01, 19.96], [1.79, 3.09, 20.95], [6.41, 3.09, 20.95], [5.75, 5.9, 21.13], [2.44, 5.9, 21.13], [5.96, 0.0, 21.13], [2.23, 0.0, 21.13], [6.41, 8.72, 21.32], [1.79, 8.72, 21.32], [0.0, 4.79, 22.31], [4.1, 7.35, 22.32], [0.0, 7.42, 22.37], [4.1, 4.04, 22.45], [6.14, 10.34, 22.55], [2.05, 10.34, 22.55], [6.14, 4.43, 22.65], [2.05, 4.43, 22.65], [4.1, 9.95, 22.76], [0.01, 1.52, 22.83], [4.22, 1.5, 22.82], [8.19, 10.58, 22.9], [6.36, 2.7, 23.71], [1.73, 2.84, 23.94], [2.33, 11.76, 24.21], [5.76, 0.02, 23.96], [2.22, 5.96, 23.97], [5.99, 5.77, 24.24], [1.83, 8.93, 24.16], [6.26, 8.93, 24.37], [0.01, 1.17, 25.34], [4.23, 10.07, 25.17], [0.06, 9.96, 25.26], [4.06, 2.0, 25.19], [2.07, 7.28, 25.43], [6.11, 7.2, 25.64], [2.07, 1.45, 25.44], [6.17, 1.54, 25.48], [4.12, 7.62, 25.57], [-0.04, 3.35, 27.92], [4.31, 4.23, 26.2], [8.18, 7.43, 25.72], [2.97, 3.22, 28.05], [6.12, 3.04, 26.79], [5.78, 5.88, 27.49], [2.19, 6.06, 27.13], [5.67, 11.79, 26.68], [2.49, 0.72, 27.42], [6.21, 8.73, 27.51], [2.16, 9.13, 26.88], [3.43, 7.19, 28.46], [0.08, 6.91, 28.32], [6.35, 10.66, 28.04], [2.43, 10.64, 28.07], [4.39, 10.18, 28.73], [0.26, 10.88, 28.19], [3.65, 6.98, 42.99], [7.75, 6.97, 42.99], [1.68, 5.44, 42.16], [6.99, 4.58, 42.16], [5.7, 6.97, 41.2], [7.06, 8.94, 41.22], [0.28, 6.45, 40.41], [0.19, 3.56, 40.41], [6.38, 5.0, 39.48], [5.02, 8.94, 39.48], [7.06, 7.46, 38.6], [4.33, 6.49, 38.6], [0.24, 5.0, 37.71], [1.6, 6.97, 37.72], [5.7, 8.45, 36.82], [5.7, 5.49, 36.82], [3.65, 6.97, 35.92], [7.75, 6.97, 35.92], [1.6, 5.49, 35.0], [7.07, 4.51, 34.99], [5.69, 6.96, 34.12], [7.05, 8.94, 34.15], [0.21, 6.48, 33.26], [0.26, 3.5, 33.23], [6.37, 5.01, 32.34], [5.04, 8.91, 32.34], [7.04, 7.44, 31.36], [4.38, 6.43, 31.32], [0.23, 4.99, 30.61], [1.6, 6.95, 30.83], [5.53, 8.46, 29.62], [5.83, 5.48, 29.44], [6.39, 10.91, 42.99], [2.29, 10.9, 42.99], [4.41, 9.37, 42.16], [1.53, 8.51, 42.16], [0.24, 10.91, 41.2], [1.6, 1.07, 41.22], [3.01, 10.39, 40.41], [2.92, 7.5, 40.41], [0.92, 8.94, 39.48], [7.75, 1.07, 39.48], [1.6, 11.4, 38.6], [7.06, 10.42, 38.6], [2.97, 8.94, 37.71], [4.33, 10.9, 37.72], [0.23, 0.58, 36.82], [0.24, 9.43, 36.82], [6.38, 10.91, 35.92], [2.28, 10.91, 35.92], [4.32, 9.43, 35.01], [1.61, 8.44, 35.02], [0.23, 10.92, 34.15], [1.61, 1.08, 34.13], [2.97, 10.45, 33.24], [2.99, 7.45, 33.24], [0.87, 8.97, 32.43], [7.77, 1.05, 32.36], [1.62, 11.41, 31.35], [7.05, 10.4, 31.36], [2.94, 8.91, 30.77], [4.33, 10.97, 30.63], [0.1, 0.57, 29.72], [0.41, 9.45, 29.8], [0.92, 3.04, 42.99], [5.02, 3.03, 42.99], [7.14, 1.5, 42.16], [4.26, 0.64, 42.16], [2.97, 3.04, 41.2], [4.33, 5.01, 41.22], [5.74, 2.52, 40.41], [5.65, 11.43, 40.41], [3.65, 1.07, 39.48], [2.28, 5.01, 39.48], [4.33, 3.53, 38.6], [1.6, 2.55, 38.6], [5.7, 1.07, 37.71], [7.06, 3.04, 37.72], [2.96, 4.52, 36.82], [2.97, 1.56, 36.82], [0.92, 3.04, 35.92], [5.01, 3.04, 35.92], [7.05, 1.56, 35.0], [4.34, 0.59, 35.0], [2.97, 3.03, 34.12], [4.34, 5.0, 34.13], [5.68, 2.55, 33.23], [5.69, 11.39, 33.24], [3.62, 1.13, 32.28], [2.32, 4.95, 32.35], [4.36, 3.57, 31.29], [1.6, 2.54, 31.26], [5.7, 1.09, 30.62], [7.07, 3.02, 30.7], [2.82, 4.41, 29.59], [3.03, 1.71, 29.4]], "largest_force_eV_per_A": 0.024}, "notes_on_the_results": {"warnings": ["PbZrO₃'s bare levels, and so the dipole, are those of its partly filled plane, and may be far from a real surface's. So may the line-up, where the crystals hardly bond.", "The joined cell has rearranged, moving an atom of Pb in PbZrO₃ by 2.4 Å, and another search could end elsewhere.", "The crystals have begun to react or mix, and the values include that. These atoms have lost at least half of their shortest bonds to their own crystal, and are bonded to the other: 1 O of PbZrO₃ (from Zr to Mo).", "Alone, the slab of PbZrO₃ has rearranged, moving an atom of Pb by 1.6 Å. Its bare levels are that slab's, and the work is measured against it."]}, "run_times": ["structure search with the learned potential PET-MAD and D3 (236 atoms): 1,141 s on 16 vCPUs (AMD EPYC).", "r²SCAN+rVV10 potentials and edges of a bulk crystal in our DFT code (40 atoms): 16 s on 16 vCPUs (Intel Xeon).", "HSE06 band edges of a bulk crystal in our DFT code (40 atoms): 50 s on 60 vCPUs (AMD EPYC).", "r²SCAN+rVV10 relaxation of a slab in our DFT code, 7 runs (96 to 236 atoms): 107 to 1,556 s each on 16 vCPUs (AMD EPYC, Intel Xeon).", "r²SCAN+rVV10 single point of a slab in our DFT code, 3 runs (236 atoms): 353 to 625 s each on 60 vCPUs (AMD EPYC, Intel Xeon).", "r²SCAN+rVV10 single point of a slab in our DFT code, 4 runs (96 to 140 atoms): 162 to 677 s each on 16 vCPUs (AMD EPYC, Intel Xeon)."]}